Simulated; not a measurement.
{"series": "Al clusters on TiN(111), with a full layer of O in the places of the next N", "what_changes": "the number of atoms", "about": "These values are gathered from the members' own records, and the series may have further members that aren't given here. A pair of members is compared in the methods that have both. The methods disagree on it if two put it in opposite orders, each by more than any stated margin, and it's otherwise too close to tell if one is within that margin. Signs are counted likewise. A percentage is null where the mean size is within the margin. Agreement between methods doesn't show that they're right.", "quantities": [{"quantity": "heaped less flat, for the whole cluster (positive if flat is lower), in eV", "methods_and_checks": ["Slab DFT in our DFT code, on the lowest flat and heaped clusters that a search with learned potentials and DFT found. Each semilocal method relaxed those, and any hybrid's or VASP's values are single points. A positive binding is a gain. One that breaks or much stretches a bond of the slab counts as reacted, and is used only where no other was found, or where most clusters react. A cluster is heaped if an atom sits on top of others, or stands over 1.2 Å above one and clearly further from the slab, so an upright one counts. Any other is called flat, and can be tilted, puckered or even three-dimensional. Either may be a saddle. This method missed our own marks against measurements. In r²SCAN+rVV10, dimers' binding on metals had a median error of 47% (0.09 eV; always guessing the measured median gives 34%), too strong in 6 of 14, with the right sign in 10 of 11 changes over 0.1 eV. Lone atoms' binding, nearly all on metals, had a median error of 26% (0.53 eV; always guessing the measured median gives 15%), too strong in 21 of 26, with the right sign in 48 of 62 changes over 0.1 eV. Whether the flat cluster of six is the lower gave the observed wetting in 50 of 59 pairs, and wrongly said 'wets' in 9 and 'does not wet' in 0, while guessing that metals alone are wetted gets 50. No nitride, silica or passivated face was among these. The search can miss a form's lowest cluster, and the slab, its mesh or a sheet's cell can be too small. A search of twice the effort from another seed, on 25 random pairs whose surface mostly stays intact, ended over 0.1 eV lower for 8 of 129 structures and as much higher for 1 (by at most 1.2 eV, or 11% of that one's binding against free atoms). It found 6 forms that the first hadn't, and missed 3. With a denser mesh (and a metal one layer thicker) or a wider sheet, the binding per atom of 12 clusters of four against free atoms moved by at most 0.09 eV (2%). Heaped less flat moved by at most 0.11 eV (10% of its mean size), but for one case whose new search missed the lowest heap, by 2.0 eV."], "members": [{"member": "2 atoms", "r²SCAN+rVV10": 1.23, "RPBE": 0.71, "PBEsol": 1.3}, {"member": "3 atoms", "r²SCAN+rVV10": 0.37, "RPBE": 0.21, "PBEsol": 0.6}, {"member": "4 atoms", "note": "Its own record lists doubts.", "r²SCAN+rVV10": -0.44, "RPBE": -0.44, "PBEsol": -0.29}, {"member": "5 atoms", "note": "Its flat form's atoms differ in height by 1.0 Å, so that form isn't a level layer. Its own record lists doubts.", "r²SCAN+rVV10": -0.32, "RPBE": -0.36, "PBEsol": -0.23}, {"member": "6 atoms", "note": "Its flat form's atoms differ in height by 1.2 Å, so that form isn't a level layer. Its own record lists doubts.", "r²SCAN+rVV10": -0.11, "RPBE": -0.28, "PBEsol": 0.07}], "agreement": {"margin": 0.05, "all methods": {"on_each_member's_sign": {"agree": 4, "disagree": 1}, "on_each_pair's_order": {"agree": 10, "disagree": 0}}, "RPBE against r²SCAN+rVV10": {"on_each_member's_sign": {"agree": 5, "disagree": 0}, "on_each_pair's_order": {"agree": 10, "disagree": 0}, "mean_difference": -0.178, "mean_absolute_difference_as_percent_of_the_mean_size": 36.0, "mean_absolute_difference_in_changes_between_members_as_percent_of_their_mean_size": 29.0}, "PBEsol against r²SCAN+rVV10": {"on_each_member's_sign": {"agree": 4, "disagree": 1}, "on_each_pair's_order": {"agree": 10, "disagree": 0}, "mean_difference": 0.144, "mean_absolute_difference_as_percent_of_the_mean_size": 29.1, "mean_absolute_difference_in_changes_between_members_as_percent_of_their_mean_size": 10.2}}}, {"quantity": "binding of the last atom, against a lone adatom, in eV", "methods_and_checks": ["Slab DFT in our DFT code, on the lowest flat and heaped clusters that a search with learned potentials and DFT found. Each semilocal method relaxed those, and any hybrid's or VASP's values are single points. A positive binding is a gain. One that breaks or much stretches a bond of the slab counts as reacted, and is used only where no other was found, or where most clusters react. A cluster is heaped if an atom sits on top of others, or stands over 1.2 Å above one and clearly further from the slab, so an upright one counts. Any other is called flat, and can be tilted, puckered or even three-dimensional. Either may be a saddle. This method missed our own marks against measurements. In r²SCAN+rVV10, dimers' binding on metals had a median error of 47% (0.09 eV; always guessing the measured median gives 34%), too strong in 6 of 14, with the right sign in 10 of 11 changes over 0.1 eV. Lone atoms' binding, nearly all on metals, had a median error of 26% (0.53 eV; always guessing the measured median gives 15%), too strong in 21 of 26, with the right sign in 48 of 62 changes over 0.1 eV. Whether the flat cluster of six is the lower gave the observed wetting in 50 of 59 pairs, and wrongly said 'wets' in 9 and 'does not wet' in 0, while guessing that metals alone are wetted gets 50. No nitride, silica or passivated face was among these. The search can miss a form's lowest cluster, and the slab, its mesh or a sheet's cell can be too small. A search of twice the effort from another seed, on 25 random pairs whose surface mostly stays intact, ended over 0.1 eV lower for 8 of 129 structures and as much higher for 1 (by at most 1.2 eV, or 11% of that one's binding against free atoms). It found 6 forms that the first hadn't, and missed 3. With a denser mesh (and a metal one layer thicker) or a wider sheet, the binding per atom of 12 clusters of four against free atoms moved by at most 0.09 eV (2%). Heaped less flat moved by at most 0.11 eV (10% of its mean size), but for one case whose new search missed the lowest heap, by 2.0 eV."], "members": [{"member": "2 atoms", "r²SCAN+rVV10": -0.4, "RPBE": -0.26, "PBEsol": -0.18}, {"member": "3 atoms", "r²SCAN+rVV10": -0.37, "RPBE": -0.19, "PBEsol": -0.23}, {"member": "4 atoms", "note": "Its own record lists doubts.", "r²SCAN+rVV10": 0.22, "RPBE": 0.29, "PBEsol": 0.08}, {"member": "5 atoms", "note": "Its flat form's atoms differ in height by 1.0 Å, so that form isn't a level layer. Its own record lists doubts.", "r²SCAN+rVV10": -0.59, "RPBE": -0.49, "PBEsol": -0.49}, {"member": "6 atoms", "note": "Its flat form's atoms differ in height by 1.2 Å, so that form isn't a level layer. Its own record lists doubts.", "r²SCAN+rVV10": -0.44, "RPBE": -0.32, "PBEsol": -0.44}], "agreement": {"margin": 0.05, "all methods": {"on_each_member's_sign": {"agree": 5, "disagree": 0}, "on_each_pair's_order": {"agree": 7, "disagree": 0, "too_close_to_tell": 3}}, "RPBE against r²SCAN+rVV10": {"on_each_member's_sign": {"agree": 5, "disagree": 0}, "on_each_pair's_order": {"agree": 8, "disagree": 0, "too_close_to_tell": 2}, "mean_difference": 0.122, "mean_absolute_difference_as_percent_of_the_mean_size": 30.2, "mean_absolute_difference_in_changes_between_members_as_percent_of_their_mean_size": 15.4}, "PBEsol against r²SCAN+rVV10": {"on_each_member's_sign": {"agree": 5, "disagree": 0}, "on_each_pair's_order": {"agree": 7, "disagree": 0, "too_close_to_tell": 3}, "mean_difference": 0.064, "mean_absolute_difference_as_percent_of_the_mean_size": 29.7, "mean_absolute_difference_in_changes_between_members_as_percent_of_their_mean_size": 50.9}}}, {"quantity": "energy per atom over the bulk metal, in eV", "methods_and_checks": ["Slab DFT in our DFT code, on the lowest flat and heaped clusters that a search with learned potentials and DFT found. Each semilocal method relaxed those, and any hybrid's or VASP's values are single points. A positive binding is a gain. One that breaks or much stretches a bond of the slab counts as reacted, and is used only where no other was found, or where most clusters react. A cluster is heaped if an atom sits on top of others, or stands over 1.2 Å above one and clearly further from the slab, so an upright one counts. Any other is called flat, and can be tilted, puckered or even three-dimensional. Either may be a saddle. This method missed our own marks against measurements. In r²SCAN+rVV10, dimers' binding on metals had a median error of 47% (0.09 eV; always guessing the measured median gives 34%), too strong in 6 of 14, with the right sign in 10 of 11 changes over 0.1 eV. Lone atoms' binding, nearly all on metals, had a median error of 26% (0.53 eV; always guessing the measured median gives 15%), too strong in 21 of 26, with the right sign in 48 of 62 changes over 0.1 eV. Whether the flat cluster of six is the lower gave the observed wetting in 50 of 59 pairs, and wrongly said 'wets' in 9 and 'does not wet' in 0, while guessing that metals alone are wetted gets 50. No nitride, silica or passivated face was among these. The search can miss a form's lowest cluster, and the slab, its mesh or a sheet's cell can be too small. A search of twice the effort from another seed, on 25 random pairs whose surface mostly stays intact, ended over 0.1 eV lower for 8 of 129 structures and as much higher for 1 (by at most 1.2 eV, or 11% of that one's binding against free atoms). It found 6 forms that the first hadn't, and missed 3. With a denser mesh (and a metal one layer thicker) or a wider sheet, the binding per atom of 12 clusters of four against free atoms moved by at most 0.09 eV (2%). Heaped less flat moved by at most 0.11 eV (10% of its mean size), but for one case whose new search missed the lowest heap, by 2.0 eV."], "members": [{"member": "2 atoms", "r²SCAN+rVV10": 0.21, "RPBE": 0.28, "PBEsol": 0.16}, {"member": "3 atoms", "r²SCAN+rVV10": 0.26, "RPBE": 0.3, "PBEsol": 0.21}, {"member": "4 atoms", "note": "Its own record lists doubts.", "r²SCAN+rVV10": 0.14, "RPBE": 0.19, "PBEsol": 0.16}, {"member": "5 atoms", "note": "Its flat form's atoms differ in height by 1.0 Å, so that form isn't a level layer. Its own record lists doubts.", "r²SCAN+rVV10": 0.23, "RPBE": 0.28, "PBEsol": 0.24}, {"member": "6 atoms", "note": "Its flat form's atoms differ in height by 1.2 Å, so that form isn't a level layer. Its own record lists doubts.", "r²SCAN+rVV10": 0.27, "RPBE": 0.32, "PBEsol": 0.28}], "agreement": {"margin": 0.04, "all methods": {"on_each_member's_sign": {"agree": 5, "disagree": 0}, "on_each_pair's_order": {"agree": 3, "disagree": 0, "too_close_to_tell": 7}}, "RPBE against r²SCAN+rVV10": {"on_each_member's_sign": {"agree": 5, "disagree": 0}, "on_each_pair's_order": {"agree": 4, "disagree": 0, "too_close_to_tell": 6}, "mean_difference": 0.052, "mean_absolute_difference_as_percent_of_the_mean_size": 23.4, "mean_absolute_difference_in_changes_between_members_as_percent_of_their_mean_size": 19.4}, "PBEsol against r²SCAN+rVV10": {"on_each_member's_sign": {"agree": 5, "disagree": 0}, "on_each_pair's_order": {"agree": 5, "disagree": 0, "too_close_to_tell": 5}, "mean_difference": -0.012, "mean_absolute_difference_as_percent_of_the_mean_size": 12.6, "mean_absolute_difference_in_changes_between_members_as_percent_of_their_mean_size": 64.5}}}]}